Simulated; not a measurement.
{"material": "amorphous Si₄₃Ta₃₉Mg₁₈ oxide", "family": "silicate, aluminate and oxynitride glasses", "design": {"Al": 0, "Mg": 18, "Sr": 0, "La": 0, "Y": 0, "Sc": 0, "Ta": 39, "Ti": 0, "nitrogen": 0}, "nominal_atomic_percent": {"Si": 14.26, "Ta": 12.94, "Mg": 5.97, "O": 66.83}, "method": "One small cell of this glass, which a learned potential quenched from the melt. r²SCAN in the DFT code relaxed the atoms without spin, in a cell whose volume the potential had set, and HSE06 was run on the result. A gap lies between a cell's highest filled and lowest empty levels at Γ, so tail and defect states count. The formation energy is from the elements' crystals and O₂ and N₂ molecules, with no correction. The quench is many orders of magnitude faster than any real melt's, and the glass has no hydrogen or pores, so a deposited film may be denser or lighter. This composition may crystallise or unmix when it is really melted.", "check_against_measurements": "None of these values has been checked against measurements.", "atoms_in_the_cell": {"Mg": 5, "O": 52, "Si": 11, "Ta": 10}, "shows_crystalline_order": false, "formation_energy_ev_per_atom": -2.93, "r2scan_gap_ev": 3.884, "hse06_gap_ev": 4.997, "relaxation": {"converged": true, "steps": 8, "energy_change_ev": -0.283, "largest_force_left_ev_per_angstrom": 0.049}, "structure_from_the_learned_potential": {"cubic_cell_side_angstrom": 10.412, "positions_angstrom": {"Mg": [[6.884, 5.499, 9.921], [3.017, 5.15, 4.64], [2.562, 9.071, 0.543], [0.076, 0.529, 10.399], [8.327, 2.931, 1.073]], "O": [[8.59, 4.675, 10.315], [3.642, 10.183, 1.772], [6.953, 0.596, 3.659], [9.056, 5.73, 5.924], [9.202, 8.478, 7.401], [3.264, 7.296, 0.906], [6.826, 9.303, 7.897], [10.409, 0.344, 8.288], [5.502, 5.329, 1.007], [8.673, 9.998, 9.904], [9.511, 1.668, 2.658], [4.246, 4.718, 6.121], [4.54, 4.552, 3.138], [0.964, 7.571, 5.744], [3.707, 2.697, 0.766], [2.384, 5.641, 2.728], [5.998, 6.64, 8.313], [1.968, 8.982, 8.283], [1.045, 10.124, 5.963], [0.071, 6.78, 2.247], [0.276, 4.077, 2.748], [5.372, 8.116, 2.3], [1.478, 3.194, 8.953], [3.748, 4.074, 8.957], [3.79, 8.496, 6.413], [9.892, 2.435, 0.018], [6.281, 4.084, 8.393], [4.497, 8.721, 8.977], [0.168, 2.33, 4.735], [8.219, 3.216, 5.113], [4.063, 6.917, 4.22], [4.89, 1.765, 8.695], [0.091, 5.954, 8.463], [2.258, 0.917, 0.153], [1.868, 1.833, 2.643], [10.338, 9.005, 3.696], [6.648, 10.204, 1.154], [2.512, 1.062, 7.762], [0.957, 5.017, 0.46], [3.278, 6.593, 8.084], [8.634, 8.548, 1.732], [2.489, 8.955, 4.13], [7.074, 3.172, 2.598], [4.655, 1.641, 2.618], [7.493, 1.581, 8.355], [0.67, 9.228, 1.092], [6.49, 2.761, 0.165], [1.205, 4.714, 5.584], [9.732, 3.535, 7.645], [5.006, 9.501, 4.434], [6.934, 7.992, 10.164], [8.599, 0.51, 5.979]], "Si": [[3.353, 8.178, 7.916], [6.298, 2.522, 8.961], [3.88, 8.416, 4.803], [3.133, 1.376, 1.655], [6.053, 8.217, 8.787], [7.751, 9.192, 0.552], [1.38, 10.371, 7.53], [0.466, 2.494, 3.124], [10.201, 8.385, 2.158], [0.958, 5.424, 2.015], [1.06, 8.944, 4.854]], "Ta": [[4.303, 6.491, 2.153], [3.052, 2.255, 9.227], [4.613, 5.197, 7.803], [9.948, 3.952, 5.877], [5.449, 10.076, 2.656], [10.279, 4.11, 9.524], [10.066, 6.917, 6.965], [8.39, 1.52, 4.359], [5.4, 3.423, 1.895], [8.442, 10.384, 7.851]]}}, "structure_relaxed_by_dft": {"cubic_cell_side_angstrom": 10.412, "positions_angstrom": {"Mg": [[6.872, 5.424, 9.871], [3.08, 5.136, 4.606], [2.519, 9.117, 0.593], [0.082, 0.56, 10.407], [8.314, 2.98, 1.078]], "O": [[8.604, 4.681, 10.26], [3.647, 10.216, 1.808], [6.957, 0.679, 3.678], [9.078, 5.704, 5.976], [9.178, 8.444, 7.444], [3.196, 7.331, 0.934], [6.809, 9.305, 7.941], [10.403, 0.309, 8.321], [5.435, 5.383, 0.935], [8.664, 9.989, 9.931], [9.481, 1.703, 2.65], [4.35, 4.719, 6.051], [4.565, 4.602, 3.131], [0.964, 7.531, 5.71], [3.675, 2.704, 0.696], [2.4, 5.633, 2.738], [6.034, 6.62, 8.327], [1.936, 8.9, 8.255], [1.001, 10.095, 5.982], [0.094, 6.802, 2.285], [0.269, 4.098, 2.798], [5.337, 8.179, 2.269], [1.484, 3.129, 9.037], [3.723, 3.987, 8.767], [3.784, 8.526, 6.4], [9.885, 2.459, 0.05], [6.301, 4.05, 8.344], [4.483, 8.675, 8.962], [0.155, 2.297, 4.727], [8.19, 3.119, 5.127], [4.067, 6.962, 4.201], [4.929, 1.719, 8.736], [0.112, 5.952, 8.453], [2.252, 0.855, 0.148], [1.856, 1.87, 2.595], [10.31, 9.034, 3.718], [6.655, 10.228, 1.192], [2.515, 0.983, 7.771], [0.941, 5.028, 0.492], [3.298, 6.547, 7.994], [8.609, 8.539, 1.766], [2.473, 8.984, 4.133], [7.075, 3.368, 2.562], [4.658, 1.71, 2.596], [7.532, 1.565, 8.371], [0.636, 9.259, 1.133], [6.507, 2.796, 0.157], [1.232, 4.658, 5.577], [9.816, 3.526, 7.61], [4.996, 9.543, 4.425], [6.897, 8.009, 10.208], [8.617, 0.443, 6.026]], "Si": [[3.349, 8.136, 7.894], [6.315, 2.513, 8.967], [3.871, 8.451, 4.793], [3.136, 1.41, 1.624], [6.043, 8.178, 8.816], [7.733, 9.192, 0.58], [1.361, 10.314, 7.544], [0.456, 2.502, 3.111], [10.179, 8.392, 2.183], [0.962, 5.435, 2.048], [1.045, 8.926, 4.862]], "Ta": [[4.289, 6.55, 2.138], [3.068, 2.193, 9.192], [4.655, 5.153, 7.742], [9.982, 3.951, 5.858], [5.44, 10.149, 2.682], [10.307, 4.124, 9.558], [10.084, 6.919, 6.977], [8.454, 1.476, 4.41], [5.411, 3.508, 1.887], [8.423, 10.345, 7.885]]}}, "run_times": ["a learned potential's quench at 7 K/ps in LAMMPS, 4 melts to a run, 4 runs (401 atoms): 4,552 to 4,653 s each on 4 vCPUs (AMD EPYC).", "a learned potential's quench of 6 small cells in LAMMPS (78 atoms): 171 s on 4 vCPUs (AMD EPYC).", "r²SCAN relaxation, 6 runs (78 to 79 atoms): 63 to 105 s each on 16 vCPUs (AMD EPYC, Intel Xeon).", "r²SCAN single point, 6 runs (78 to 79 atoms): 7 to 27 s each on 16 vCPUs (AMD EPYC, Intel Xeon).", "HSE06 single point, 6 runs (78 to 79 atoms): 16 to 31 s each on 16 vCPUs (AMD EPYC, Intel Xeon)."]}